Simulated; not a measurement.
{"series": "Adsorption of SiMe3Cl on H-ended Ge", "what_changes": "the face", "about": "These values are gathered from the members' own records, and the series may have further members that aren't given here. A pair of members is compared in the methods that have both. The methods disagree on it if two put it in opposite orders, each by more than any stated margin, and it's otherwise too close to tell if one is within that margin. Signs are counted likewise. A percentage is null where the mean size is within the margin. Agreement between methods doesn't show that they're right.", "quantities": [{"quantity": "adsorption energy, in eV", "methods_and_checks": ["Plane-wave PAW DFT, with one adsorbate in a periodic slab's cell. A learned potential proposed the poses, r²SCAN+rVV10 relaxed the best, and the other functionals took its lowest structure, which they relaxed again on metals and left as it was elsewhere, so another form may be lower in them. Each value is for the lowest structure found in which the adsorbate stays whole, counted from the clean slab and the free adsorbate, and is negative for binding. A member that reacted in every start, or in effect in its lowest structure, is missing. Reactions weren't searched for and no barrier was calculated, so a member with no remark on a lower product may be only metastable too. Members can also differ in their cell, as each one's coverage shows, and unlike surfaces in their slab's thickness and in how fully they're ended."], "members": [{"member": "Ge(100)-(2×1), with one H on each dimer atom", "note": "0.8 per nm²; no bond to the surface; its class is unchecked against measurements", "r²SCAN+rVV10": -0.33, "rev-vdW-DF2": -0.3, "RPBE-D3": -0.32, "HSE06-D3": -0.47, "ωB97M-V": -0.44}, {"member": "Ge(110), with one H on each top Ge atom", "note": "0.7 per nm²; no bond to the surface; its class is unchecked against measurements", "r²SCAN+rVV10": -0.3, "rev-vdW-DF2": -0.29, "RPBE-D3": -0.32, "HSE06-D3": -0.41, "ωB97M-V": -0.37}, {"member": "Ge(111), with one H on each top Ge atom", "note": "0.8 per nm²; no bond to the surface; its class is unchecked against measurements", "r²SCAN+rVV10": -0.28, "rev-vdW-DF2": -0.27, "RPBE-D3": -0.3, "HSE06-D3": -0.41, "ωB97M-V": -0.35}], "agreement": {"margin": 0.05, "all methods": {"on_each_member's_sign": {"agree": 3, "disagree": 0}, "on_each_pair's_order": {"agree": 0, "disagree": 0, "too_close_to_tell": 3}}, "rev-vdW-DF2 against r²SCAN+rVV10": {"on_each_member's_sign": {"agree": 3, "disagree": 0}, "on_each_pair's_order": {"agree": 0, "disagree": 0, "too_close_to_tell": 3}, "mean_difference": 0.0167, "mean_absolute_difference_as_percent_of_the_mean_size": 5.5, "mean_absolute_difference_in_changes_between_members_as_percent_of_their_mean_size": null}, "RPBE-D3 against r²SCAN+rVV10": {"on_each_member's_sign": {"agree": 3, "disagree": 0}, "on_each_pair's_order": {"agree": 0, "disagree": 0, "too_close_to_tell": 3}, "mean_difference": -0.01, "mean_absolute_difference_as_percent_of_the_mean_size": 5.5, "mean_absolute_difference_in_changes_between_members_as_percent_of_their_mean_size": null}, "HSE06-D3 against r²SCAN+rVV10": {"on_each_member's_sign": {"agree": 3, "disagree": 0}, "on_each_pair's_order": {"agree": 0, "disagree": 0, "too_close_to_tell": 3}, "mean_difference": -0.127, "mean_absolute_difference_as_percent_of_the_mean_size": 41.8, "mean_absolute_difference_in_changes_between_members_as_percent_of_their_mean_size": null}, "ωB97M-V against r²SCAN+rVV10": {"on_each_member's_sign": {"agree": 3, "disagree": 0}, "on_each_pair's_order": {"agree": 0, "disagree": 0, "too_close_to_tell": 3}, "mean_difference": -0.0833, "mean_absolute_difference_as_percent_of_the_mean_size": 27.5, "mean_absolute_difference_in_changes_between_members_as_percent_of_their_mean_size": null}}}]}